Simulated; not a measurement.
{"reaction": "Pt(CH3)2(cod) + Si2H6 → Pt(SiH3)2(CH3)2(cod)", "what": "Oxidative addition in the gas: the metal inserts into the Si–SiH3 bond of Si2H6.", "abbreviations": {"cod": "1,5-cyclooctadiene, C8H12"}, "about": "One reaction of two uncharged molecules in the gas. The first is a precursor for atomic layer or chemical vapour deposition, a fragment of one or the product of its earlier exchanges, and the other a co-reactant, etchant, by-product or radical that it may meet. Such reactions run where doses overlap, and are only analogues of those on a surface. The reaction was listed by rule, so the same pair may react faster in another way, and its molecules may never have been made. Each is taken as a monomer, though some, such as BH3 and many of Al's, dimerise. Formulas show which atoms are joined, and no multiple bonds.", "method": {"program": "PySCF 2.15.1, in Gaussian basis sets with density fitting. Elements beyond Kr have scalar-relativistic core potentials, and lighter ones no relativity.", "search": "The learned potential OrbMol-v2 searched each molecule's shapes, conformers and spins. It sought the path from random guesses with the bonds half made, and by drawing the free molecules together, and followed each saddle down on both sides. Isomers of one complex are taken to interconvert freely.", "structures": "The lowest few forms of each molecule and the lowest path's saddles were relaxed in ωB97X-D3(BJ), in def2-TZVP with def2-SVP on C and H. So were that path's intermediates, and the reactants' complex and the deepest one where the potential binds them by over 34 kJ/mol, in one whole spin. That functional also gave the harmonic vibrations (by finite differences), the dipoles, the Mayer bond orders and the Hirshfeld charges, whose free atoms are spherical, spin-restricted Hartree–Fock ones.", "energies": "Single points on those structures in def2-TZVPD, with no counterpoise correction. ωB97M-V is the main method, and each molecule has the spin that is lowest in it. Open shells are unrestricted, and so is a singlet saddle, pair's complex or molecule with a partly filled d shell, where ωB97X-D3(BJ) finds that lower. Those states were tested for stability only in that functional, from which the others start. The d⁰ molecules of Cr, Ru and Os were tested too, unless a doubt says otherwise, but are taken as open shells only where all four functionals prefer that by 8 kJ/mol or more, since exact exchange favours it. Other singlet molecules are restricted and untested. r²SCAN has no exact exchange, and usually puts barriers too low. Spin–orbit coupling is left out, but for the levels of free O, OH and halogen atoms, which are from separate first-order PBE0 runs in our DFT code.", "thermal_terms": "Ideal gases at 1 bar, of rigid rotors with unscaled harmonic vibrations, each in one conformer. The entropy of modes under about 100 cm⁻¹ is damped by Grimme's formula. All the methods share these terms.", "rates": "Transition-state theory from the free reactants over each saddle, with Eckart's tunnelling. That is in series with their meeting, as hard spheres 5 Å across, and with the products' parting, by detailed balance with such a meeting (or for a single product, with its falling apart at kT/h). They're forward rates, in the limit of high pressure, with any complex in a steady state. An error of 10 kJ/mol changes one eightfold at 300 °C. The shared entropies' error can be tenfold too, and isn't in the spread."}, "known_errors": ["Against measurements on small molecules, ωB97M-V missed three of our five marks. Its reaction enthalpies are off by 7 kJ/mol on average (8%) in 27 cases with no transition metal, which passed, and by 20 (24%) in 14 with one, which missed. Its 16 rates of abstraction are off threefold on average, which passed. Its 12 other rates are off twentyfold, and their changes between like cases by 106%, which missed. The worst are its only two of transition metals: Ti(NMe2)4 with NH3 is ten million times too slow, for no known reason, and Fe(CO)4 with H2, which changes spin, 20,000 times too fast. Its 20 activation energies are off by 7 kJ/mol (42%), which missed. In that order CCSD(T), which lacks that Ti case, is off by 6%, 16%, elevenfold, eightfold and 21%. Four more cases have no calculated rate. Nearly all the rates are of silanes and germanes, and none is of Mo, W, Ru, Rh or Ir, nor of an exchange between centres, a silylation, an addition to an oxo or a transfer of O.", "In 47 random cases with a rate, most of them small, a separate search from other random starts gave one over ten times higher in 1 (2%), by 300,000 times, and over ten times lower in 2.", "DFT refines only the potential's lowest saddle for a stage, unless that fails. "], "molecules": {"Pt(CH3)2(cod)": {"spin": "singlet", "charges_e": ["Pt +0.36"], "dipole_D": 3.82, "symmetry_number": 2}, "Si2H6": {"spin": "singlet", "reacting_bonds": ["Si–Si 2.33 Å, order 0.95"], "charges_e": ["Si +0.20"], "dipole_D": 0.0, "symmetry_number": 6}, "Pt(SiH3)2(CH3)2(cod)": {"spin": "singlet", "reacting_bonds": ["Pt–Si 2.39 Å, order 0.78", "Pt–Si 2.33 Å, order 0.88"], "charges_e": ["Pt +0.38"], "dipole_D": 4.79, "symmetry_number": 1}}, "the_parted_bond_in_the_product": "Si–Si 3.01 Å, order 0.15", "reaction_enthalpy_at_298_K_kJ_mol": {"ωB97M-V": -50.0, "PW6B95-D3(BJ)": -36.5, "PBE0-D3(BJ)": -36.4, "r²SCAN-D4": -28.3, "range": "21.7 kJ/mol, 57% of their mean size", "signs": "agree"}, "of_which_zero_point_kJ_mol": 16.6, "reaction_entropy_at_298_K_J_mol_K": -190.9, "ωB97M-V_reaction_free_energy_at_1_bar_kJ_mol": {"100 °C": 21.3, "200 °C": 40.3, "300 °C": 59.2, "400 °C": 77.9}, "paths": [{"whole_spin": "singlet", "tries": 176, "path": "The lowest found. A lower one may exist.", "stages": [{"imaginary_mode_cm-1": "171i", "enthalpy_over_the_free_reactants_at_298_K_kJ_mol": {"ωB97M-V": 67.7, "PW6B95-D3(BJ)": 61.4, "PBE0-D3(BJ)": 66.2, "r²SCAN-D4": 74.1, "range": "12.7 kJ/mol, 19% of their mean size", "signs": "agree"}, "of_which_zero_point_kJ_mol": 11.8, "entropy_at_298_K_J_mol_K": -191.2, "parting": ["Si–Si 2.37 Å, order 0.88"], "forming": ["Pt–Si 2.86 Å, order 0.19", "Pt–Si 2.87 Å, order 0.20"], "charge_on_the_first_reactants_atoms_e": 0.15, "structure_Å": "Pt 0.00 0.00 0.00; C 1.53 0.60 -1.24; H 2.44 0.00 -1.06; H 1.78 1.66 -1.06; H 1.25 0.50 -2.30; C -0.93 1.73 -0.83; H -0.60 1.96 -1.85; H -2.03 1.72 -0.82; H -0.59 2.56 -0.18; C -1.50 -1.08 1.42; H -2.27 -1.48 0.76; C -1.52 0.28 1.65; H -2.32 0.86 1.18; C -0.75 1.01 2.73; H -1.31 0.97 3.68; H -0.70 2.06 2.43; C 0.68 0.48 2.95; H 0.69 -0.35 3.67; H 1.29 1.28 3.40; C 1.37 0.02 1.66; H 2.20 0.66 1.33; C 1.36 -1.30 1.19; H 2.19 -1.59 0.54; C 0.64 -2.45 1.86; H 1.22 -2.81 2.72; H 0.60 -3.28 1.15; C -0.79 -2.10 2.30; H -0.80 -1.73 3.34; H -1.40 -3.02 2.31; Si -0.06 -2.33 -1.65; H -0.60 -3.44 -0.82; H 1.39 -2.20 -1.41; H -0.12 -2.81 -3.07; Si -1.86 -0.84 -2.02; H -1.56 0.16 -3.08; H -2.85 -0.34 -1.04; H -2.61 -1.95 -2.70"}]}], "rates": {"°C": [100, 200, 300, 400], "log10_rate_constant_cm3_per_molecule_and_s": {"ωB97M-V": [-25.9, -23.8, -22.3, -21.3], "PW6B95-D3(BJ)": [-25.0, -23.0, -21.7, -20.8], "PBE0-D3(BJ)": [-25.7, -23.6, -22.2, -21.2], "r²SCAN-D4": [-26.8, -24.5, -22.9, -21.8], "range": [1.8, 1.5, 1.2, 1.0]}, "ωB97M-V_log10_chance_per_collision": [-16.4, -14.3, -12.9, -11.9], "ωB97M-V_limited_at_300_°C_by": "a saddle", "ωB97M-V_tunnelling_factor_at_the_highest_saddle": [1.0, 1.0, 1.0, 1.0]}, "doubts": ["A single product has to lose its energy in collisions, so at a reactor's low pressure the rate can be far lower, or the product may fall apart in another way."], "run_times": ["search over shapes, conformers and spins, with the learned potential OrbMol-v2, 2 runs (29 to 37 atoms): 180 to 251 s each on 16 vCPUs (AMD EPYC).", "ωB97X-D3(BJ) relaxations and vibrations, and single points in four functionals, in PySCF (29 atoms): 2,460 s on 8 vCPUs (AMD EPYC).", "search over shapes, conformers and spins, with the learned potential OrbMol-v2 (8 atoms): 16 s on 4 vCPUs (Intel Xeon).", "ωB97X-D3(BJ) relaxations and vibrations, and single points in four functionals, in PySCF (8 atoms): 60 s on 4 vCPUs (AMD EPYC).", "ωB97X-D3(BJ) relaxations and vibrations, and single points in four functionals, in PySCF (37 atoms): 7,242 s on 16 vCPUs (AMD EPYC).", "search for a reaction's path, with the learned potential OrbMol-v2, 2 runs (37 atoms): 1,102 to 2,045 s each on 16 vCPUs (AMD EPYC, Intel Xeon).", "ωB97X-D3(BJ) saddle search and vibrations, and single points in four functionals, in PySCF (37 atoms): 5,278 s on 16 vCPUs (AMD EPYC)."]}